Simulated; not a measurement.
{"series": "Paramagnetic pairs with Ca on a site of Ga in β-Ga₂O₃, at the charge -1", "what_changes": "its partner (a small v is a vacancy)", "about": "These values are gathered from the members' own records, and the series may have further members that aren't given here. A pair of members is compared in the methods that have both. The methods disagree on it if two put it in opposite orders, each by more than any stated margin, and it's otherwise too close to tell if one is within that margin. Signs are counted likewise. A percentage is null where the mean size is within the margin. Agreement between methods doesn't show that they're right.", "quantities": [{"quantity": "the principal hyperfine coupling of ⁶⁹Ga, for the shell and along the axis where it's largest in HSE06, in MHz", "methods_and_checks": ["These are calculated by DFT in VASP, in HSE06, a dielectric-dependent PBE0, r²SCAN and PBEsol, all at HSE06's static structure, with no spin–orbit coupling. Even in the hybrids, a small isotropic part can be off by tens of per cent or more for that reason, as each record's tests on radicals show. Each cell has one k-point. For the same spin density a coupling goes as 1/S. Against measured couplings, HSE06's median error in size was 7% for nuclei other than transition-metal guests' own, which passed our check, and 39% for those, which missed it: d³ and d⁵ ions were too small, and the d⁷ and d⁸ ions of Co, Ni and Cu too large."], "members": [{"member": "Be_Ga, S = 1/2", "note": "on site 1 of Ga's 2 kinds (4 O at a mean 1.84 Å in the crystal) and site 2 of Ga's 2 kinds (6 O at a mean 2.00 Å in the crystal)", "HSE06": -48.8, "DD-PBE0": -48.5, "r²SCAN": -49.4, "PBEsol": -47.4}, {"member": "Fe_Ga, S = 5/2", "note": "on site 2 of Ga's 2 kinds (6 O at a mean 2.00 Å in the crystal) and site 2 of Ga's 2 kinds (6 O at a mean 2.00 Å in the crystal)", "HSE06": 14.9, "DD-PBE0": 14.7, "r²SCAN": 18.3, "PBEsol": 22.7}, {"member": "Zn_Ga, S = 1/2", "note": "on site 1 of Ga's 2 kinds (4 O at a mean 1.84 Å in the crystal) and site 2 of Ga's 2 kinds (6 O at a mean 2.00 Å in the crystal)", "HSE06": -80.1, "DD-PBE0": -79.8, "r²SCAN": -79.7, "PBEsol": -65.4}, {"member": "v_Ga, S = 1/2", "note": "on site 1 of Ga's 2 kinds (4 O at a mean 1.84 Å in the crystal) and site 2 of Ga's 2 kinds (6 O at a mean 2.00 Å in the crystal)", "HSE06": -46.6, "DD-PBE0": -46.2, "r²SCAN": -59.8, "PBEsol": -50.1}], "agreement": {"margin": 1.0, "all methods": {"on_each_member's_sign": {"agree": 4, "disagree": 0}, "on_each_pair's_order": {"agree": 5, "disagree": 1}}, "DD-PBE0 against HSE06": {"on_each_member's_sign": {"agree": 4, "disagree": 0}, "on_each_pair's_order": {"agree": 6, "disagree": 0}, "mean_difference": 0.2, "mean_absolute_difference_as_percent_of_the_mean_size": 0.6, "mean_absolute_difference_in_changes_between_members_as_percent_of_their_mean_size": 0.6}, "r²SCAN against HSE06": {"on_each_member's_sign": {"agree": 4, "disagree": 0}, "on_each_pair's_order": {"agree": 5, "disagree": 1}, "mean_difference": -2.5, "mean_absolute_difference_as_percent_of_the_mean_size": 9.2, "mean_absolute_difference_in_changes_between_members_as_percent_of_their_mean_size": 17.7}, "PBEsol against HSE06": {"on_each_member's_sign": {"agree": 4, "disagree": 0}, "on_each_pair's_order": {"agree": 5, "disagree": 1}, "mean_difference": 5.1, "mean_absolute_difference_as_percent_of_the_mean_size": 14.4, "mean_absolute_difference_in_changes_between_members_as_percent_of_their_mean_size": 21.2}}}, {"quantity": "the principal hyperfine coupling of ¹⁷O, for the shell and along the axis where it's largest in HSE06, in MHz", "methods_and_checks": ["These are calculated by DFT in VASP, in HSE06, a dielectric-dependent PBE0, r²SCAN and PBEsol, all at HSE06's static structure, with no spin–orbit coupling. Even in the hybrids, a small isotropic part can be off by tens of per cent or more for that reason, as each record's tests on radicals show. Each cell has one k-point. For the same spin density a coupling goes as 1/S. Against measured couplings, HSE06's median error in size was 7% for nuclei other than transition-metal guests' own, which passed our check, and 39% for those, which missed it: d³ and d⁵ ions were too small, and the d⁷ and d⁸ ions of Co, Ni and Cu too large."], "members": [{"member": "Be_Ga, S = 1/2", "note": "on site 1 of Ga's 2 kinds (4 O at a mean 1.84 Å in the crystal) and site 2 of Ga's 2 kinds (6 O at a mean 2.00 Å in the crystal)", "HSE06": -301.0, "DD-PBE0": -304.0, "r²SCAN": -329.0, "PBEsol": -218.0}, {"member": "Fe_Ga, S = 5/2", "note": "on site 2 of Ga's 2 kinds (6 O at a mean 2.00 Å in the crystal) and site 2 of Ga's 2 kinds (6 O at a mean 2.00 Å in the crystal)", "HSE06": -19.5, "DD-PBE0": -19.4, "r²SCAN": -21.7, "PBEsol": -20.3}, {"member": "Zn_Ga, S = 1/2", "note": "on site 1 of Ga's 2 kinds (4 O at a mean 1.84 Å in the crystal) and site 2 of Ga's 2 kinds (6 O at a mean 2.00 Å in the crystal)", "HSE06": -305.0, "DD-PBE0": -309.0, "r²SCAN": -315.0, "PBEsol": -200.0}, {"member": "v_Ga, S = 1/2", "note": "on site 1 of Ga's 2 kinds (4 O at a mean 1.84 Å in the crystal) and site 2 of Ga's 2 kinds (6 O at a mean 2.00 Å in the crystal)", "HSE06": -219.0, "DD-PBE0": -221.0, "r²SCAN": -234.0, "PBEsol": -172.0}], "agreement": {"margin": 1.0, "all methods": {"on_each_member's_sign": {"agree": 4, "disagree": 0}, "on_each_pair's_order": {"agree": 5, "disagree": 1}}, "DD-PBE0 against HSE06": {"on_each_member's_sign": {"agree": 4, "disagree": 0}, "on_each_pair's_order": {"agree": 6, "disagree": 0}, "mean_difference": -2.22, "mean_absolute_difference_as_percent_of_the_mean_size": 1.1, "mean_absolute_difference_in_changes_between_members_as_percent_of_their_mean_size": 1.4}, "r²SCAN against HSE06": {"on_each_member's_sign": {"agree": 4, "disagree": 0}, "on_each_pair's_order": {"agree": 5, "disagree": 1}, "mean_difference": -13.8, "mean_absolute_difference_as_percent_of_the_mean_size": 6.5, "mean_absolute_difference_in_changes_between_members_as_percent_of_their_mean_size": 8.8}, "PBEsol against HSE06": {"on_each_member's_sign": {"agree": 4, "disagree": 0}, "on_each_pair's_order": {"agree": 5, "disagree": 1}, "mean_difference": 58.5, "mean_absolute_difference_as_percent_of_the_mean_size": 27.9, "mean_absolute_difference_in_changes_between_members_as_percent_of_their_mean_size": 37.7}}}]}